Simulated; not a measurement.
{"title": "Ordered monolayers of R–PO(OH)₂ (R = ethyl) on bare TiN(100)", "method": "Plane-wave PAW DFT in VASP 6.6.1, at 0 K with no vibrations. rev-vdW-DF2 relaxed the structures, and r²SCAN+rVV10, optB88-vdW and BEEF-vdW are single points on those. The three vdW-DFs use VASP's recommended PAW datasets at 500 eV, and r²SCAN+rVV10 harder ones at 600 eV. The single points have real-space projectors, a dipole correction and on a metal a finer mesh of k-points than the relaxations. Smearing is Gaussian, of 0.15 eV on a metal and otherwise 0.03, and energies are extrapolated to none. At each density, rigid molecules with extended chains were packed from random starts, the learned potential PET-MAD-S with D3 relaxed and varied the best of those, and DFT relaxed the lowest few. The free molecule is the lowest of up to four conformers, with its chain extended. A second search on the potential began from the lowest arrangements of the heads and their protons that it had found with ethyl tails.", "known_errors": "This kind of calculation missed our marks against measured monolayers, each of which was compared at its measured density, or else at the one with the lowest energy per molecule. For 33 layers the change of work function was off by 0.5 to 0.6 eV (69 to 87%, by the functional), mostly too negative, which is about as poor as guessing one value. Only 8 of those were measured from a clean face, and there rev-vdW-DF2 was off by 0.4 eV (56%). The tilts of 22 were off by 23° (109%), mostly too large. The thicknesses of 13 were off by 18%, and the densities of 18 by 19%, both mostly too small. The energies are unchecked. A second, harder search of 55 random layers found a packing over 0.1 eV lower for 3 of them, by up to 0.3 eV (16%). It moved their changes of work function, which depend strongly on the packing, by about 0.14 eV (12%) on average, and by up to 1.6 eV. Finer k-points moved 16 layers' energies by at most 0.02 eV (0.3% on average). The layer is a perfect crystal with at most three molecules in its cell, on a flat face. So small a cell can space the heads unevenly, which overstates a layer's crowding. A real layer has disordered chains, domains and pinholes, and may rebuild the face, as thiolates do on Cu, Ag and Au by binding adatoms. The search started from the stated form of the head, with acidic protons free to move, so another form may be lower. No barrier to forming the layer, or to its falling apart, was calculated. The energies leave out the entropy that a gas loses on binding, and any solvent, so they don't by themselves say which density forms. ", "face": {"name": "bare TiN(100)", "made": "The slab was cut from the bulk crystal, with 4 atomic layers. The lowest 2 are held at the bulk's places. It keeps the lattice constants of r²SCAN+rVV10, and was relaxed again in each layer's own cell."}, "molecule": {"formula": "C₂H₇O₃P", "smiles": "OP(=O)(O)CC", "R": "ethyl"}, "equation": "R–PO(OH)₂ → RPO₃H* + ½ H₂", "notation": "* marks what is on the face, and a negative energy is downhill from the clean face and the gas. A tilt is from the face's normal, and the thickness runs from the clean face's highest atom to each molecule's highest, both other than H, and is averaged over the cell's molecules. The change of work function is that of the vacuum level over the face, against that under the slab.", "layers": [{"molecules_per_nm²": 4.48, "area_per_molecule_Å²": 22.3, "molecules_in_the_cell": 2, "k_points": "6×6", "energy_of_the_equation_per_molecule_eV": {"rev-vdW-DF2": -3.17, "r²SCAN+rVV10": -3.51, "optB88-vdW": -3.45, "BEEF-vdW": -2.74}, "energy_per_area_in_rev-vdW-DF2_eV_per_nm²": -14.2, "change_of_work_function_eV": {"rev-vdW-DF2": 0.39, "r²SCAN+rVV10": 0.55, "optB88-vdW": 0.43, "BEEF-vdW": 0.53}, "work_function_of_the_clean_slab_eV": {"rev-vdW-DF2": 3.18, "r²SCAN+rVV10": 2.78, "optB88-vdW": 3.19, "BEEF-vdW": 3.14}, "thickness_Å": 5.3, "each_molecule's_bonds_to_the_face_Å": ["O–Ti 2.05, O–Ti 2.11", "O–Ti 2.01, O–Ti 2.11"], "packings_relaxed_with_the_potential": 236, "DFT's_other_packings_above_it_eV_per_molecule": [0.04, 0.1, 0.22]}, {"molecules_per_nm²": 3.74, "area_per_molecule_Å²": 26.8, "molecules_in_the_cell": 1, "k_points": "7×10", "energy_of_the_equation_per_molecule_eV": {"rev-vdW-DF2": -3.15, "r²SCAN+rVV10": -3.5, "optB88-vdW": -3.41, "BEEF-vdW": -2.72}, "energy_per_area_in_rev-vdW-DF2_eV_per_nm²": -11.8, "change_of_work_function_eV": {"rev-vdW-DF2": 0.34, "r²SCAN+rVV10": 0.49, "optB88-vdW": 0.38, "BEEF-vdW": 0.49}, "work_function_of_the_clean_slab_eV": {"rev-vdW-DF2": 3.2, "r²SCAN+rVV10": 2.8, "optB88-vdW": 3.2, "BEEF-vdW": 3.15}, "thickness_Å": 5.0, "each_molecule's_bonds_to_the_face_Å": ["O–Ti 2.04, O–Ti 2.11"], "packings_relaxed_with_the_potential": 212, "DFT's_other_packings_above_it_eV_per_molecule": [0.05]}, {"molecules_per_nm²": 3.2, "area_per_molecule_Å²": 31.2, "molecules_in_the_cell": 2, "k_points": "5×6", "energy_of_the_equation_per_molecule_eV": {"rev-vdW-DF2": -3.22, "r²SCAN+rVV10": -3.56, "optB88-vdW": -3.49, "BEEF-vdW": -2.83}, "energy_per_area_in_rev-vdW-DF2_eV_per_nm²": -10.3, "change_of_work_function_eV": {"rev-vdW-DF2": 0.34, "r²SCAN+rVV10": 0.47, "optB88-vdW": 0.38, "BEEF-vdW": 0.47}, "work_function_of_the_clean_slab_eV": {"rev-vdW-DF2": 3.18, "r²SCAN+rVV10": 2.79, "optB88-vdW": 3.19, "BEEF-vdW": 3.14}, "thickness_Å": 4.2, "each_molecule's_bonds_to_the_face_Å": ["O–Ti 2.06, O–Ti 2.11", "O–Ti 2.04, O–Ti 2.13"], "packings_relaxed_with_the_potential": 240, "DFT's_other_packings_above_it_eV_per_molecule": [0.05, 0.06]}], "between_the_densities": {"molecules_per_nm²_with_the_lowest_energy_per_molecule": {"rev-vdW-DF2": 3.2, "r²SCAN+rVV10": 3.2, "optB88-vdW": 3.2, "BEEF-vdW": 3.2}, "one_density_is_within_0.05_eV_of_the_lowest_in_every_method": true, "energy_of_each_added_molecule_eV": {"from 3.20 to 3.74 per nm²": {"rev-vdW-DF2": -2.7, "r²SCAN+rVV10": -3.1, "optB88-vdW": -2.9, "BEEF-vdW": -2.1}, "from 3.74 to 4.48 per nm²": {"rev-vdW-DF2": -3.3, "r²SCAN+rVV10": -3.6, "optB88-vdW": -3.6, "BEEF-vdW": -2.8}}, "note": "An added molecule's energy is a small difference between two layers, which magnifies their errors several times."}, "structure_of_one_layer": {"molecules_per_nm²": 4.48, "cell_Å": [[5.799, 3.314, 0.0], [-3.314, 5.799, 0.0], [0.0, 0.0, 30.0]], "atoms_Å": ["Ti -0.41 2.07 1.00 held", "N 1.66 2.49 1.00 held", "Ti 1.66 2.49 3.11 held", "N 3.73 2.90 3.11 held", "Ti 3.70 2.91 5.22", "N 0.00 -0.00 5.24", "Ti -0.00 0.00 7.22", "N 2.88 7.05 7.34", "Ti 1.24 4.56 1.00 held", "N 3.31 4.97 1.00 held", "Ti 3.31 4.97 3.11 held", "N -0.41 2.07 3.11 held", "Ti -0.41 2.10 5.22", "N 1.65 2.48 5.26", "Ti 1.65 2.50 7.39", "N -1.26 6.20 7.34", "Ti 2.90 7.04 1.00 held", "N -0.83 4.14 1.00 held", "Ti -0.83 4.14 3.11 held", "N 1.24 4.56 3.11 held", "Ti 1.24 4.56 5.24", "N 3.32 4.97 5.26", "Ti 3.32 4.96 7.39", "N 3.74 2.91 7.29", "Ti -1.24 6.21 1.00 held", "N 0.83 6.63 1.00 held", "Ti 0.83 6.63 3.11 held", "N 2.90 7.04 3.11 held", "Ti 2.89 7.01 5.24", "N -0.83 4.15 5.26", "Ti -0.84 4.13 7.38", "N -0.40 2.06 7.30", "Ti 3.73 2.90 1.00 held", "N 0.00 0.00 1.00 held", "Ti 0.00 0.00 3.11 held", "N -1.24 6.21 3.11 held", "Ti -1.22 6.21 5.24", "N 0.83 6.63 5.26", "Ti 0.82 6.63 7.37", "N 1.24 4.56 7.35", "O 4.78 7.28 9.48", "P 4.03 6.17 10.28", "O 3.61 4.98 9.42", "O 2.76 6.82 10.97", "C 5.05 5.67 11.67", "C 5.65 6.85 12.44", "H 1.95 6.82 10.35", "H 5.83 5.00 11.28", "H 4.40 5.06 12.33", "H 6.28 7.46 11.79", "H 6.26 6.48 13.28", "H 4.86 7.50 12.85", "O 1.81 2.45 9.40", "P 2.75 1.58 10.24", "O 3.99 1.06 9.47", "O 1.96 0.35 10.83", "C 3.30 2.53 11.68", "C 3.51 1.71 12.96", "H 2.09 -0.51 10.27", "H 2.56 3.33 11.82", "H 4.23 3.01 11.36", "H 2.57 1.25 13.30", "H 3.89 2.37 13.76", "H 4.25 0.91 12.80"]}, "run_times": ["rev-vdW-DF2 relaxation of a molecule in VASP, with the learned potential PET-MAD-S choosing the steps, 4 runs (13 atoms): 267 to 463 s each on 32 vCPUs (AMD EPYC, Intel Xeon).", "single points of a molecule in VASP, in rev-vdW-DF2, optB88-vdW, BEEF-vdW (13 atoms): 203 s on 32 vCPUs (Intel Xeon).", "single points of a molecule in VASP, in r²SCAN+rVV10 (13 atoms): 279 s on 32 vCPUs (AMD EPYC).", "rev-vdW-DF2 relaxation of a molecule in VASP, with the learned potential PET-MAD-S choosing the steps (2 atoms): 160 s on 8 vCPUs (AMD EPYC).", "single points of a molecule in VASP, in rev-vdW-DF2, optB88-vdW, BEEF-vdW (2 atoms): 206 s on 8 vCPUs (AMD EPYC).", "single points of a molecule in VASP, in r²SCAN+rVV10 (2 atoms): 183 s on 8 vCPUs (AMD EPYC).", "search over packings with the learned potential PET-MAD-S and D3, 10 runs (64 to 80 atoms): 311 to 697 s each on 32 vCPUs (AMD EPYC, Intel Xeon).", "rev-vdW-DF2 relaxation in VASP, with the learned potential PET-MAD-S choosing the steps, 9 runs (56 to 80 atoms): 782 to 2,722 s each on 32 vCPUs (AMD EPYC, Intel Xeon).", "rev-vdW-DF2 relaxation in VASP, with the learned potential PET-MAD-S choosing the steps, 7 runs (24 to 40 atoms): 766 to 2,235 s each on 16 vCPUs (AMD EPYC).", "single points in VASP, in rev-vdW-DF2, optB88-vdW, BEEF-vdW, 4 runs (56 to 80 atoms): 1,735 to 3,051 s each on 32 vCPUs (AMD EPYC, Intel Xeon).", "single points in VASP, in rev-vdW-DF2, optB88-vdW, BEEF-vdW, 4 runs (24 to 40 atoms): 1,655 to 3,334 s each on 16 vCPUs (AMD EPYC, Intel Xeon).", "single points in VASP, in r²SCAN+rVV10, 6 runs (24 to 80 atoms): 1,775 to 6,694 s each on 32 vCPUs (AMD EPYC, Intel Xeon).", "single points in VASP, in rev-vdW-DF2, with spin, 2 runs (64 to 80 atoms): 1,275 to 1,307 s each on 32 vCPUs (AMD EPYC).", "search over packings with the learned potential PET-MAD-S and D3, 5 runs (36 atoms): 160 to 343 s each on 16 vCPUs (AMD EPYC, Intel Xeon).", "single points in VASP, in rev-vdW-DF2, with spin (36 atoms): 769 s on 16 vCPUs (AMD EPYC)."]}